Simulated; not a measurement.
{"formula": "Ba6Sr8Ni", "space_group": "R-3", "property": "Bader charges", "method": {"name": "r²SCAN, with Bader's analysis of the density", "program": "our DFT code", "known_error": "In our tests on over 100 crystals, our DFT code's and VASP's mean charges of an element differed by 0.01 e in the median, and by about 0.3 e at most, in perchlorates, where our DFT code's match a calculation with all the electrons."}, "notes": ["Sites are numbered by element in the order of the structure's list, and are given only where an element's atoms differ by 0.05 e or more.", "A Bader charge is not an oxidation state: in a salt it's usually smaller, and in an alloy it also counts how the atoms share the space.", "Our own script averages the atoms' charges, and gives any maximum of the density on a bond between two like atoms of a non-metal or metalloid to those atoms.", "The remaining notes are on the crystal's structure and ground state.", "r²SCAN can give a metal moments that are too large, or that the real one lacks, and can choose the wrong order."], "caution": "Some of these results are doubtful; see the notes after them.", "structure": {"cell": {"a": 11.739, "c": 21.554}, "sites": [["Ba", "18f", 0.048, 0.2404, 0.416], ["Sr", "6c", 0, 0, 0.247], ["Sr", "18f", 0.0508, 0.2285, 0.9198], ["Ni", "3a", 0, 0, 0]], "relaxed_in": "r²SCAN", "starting_structure": "a guess, made by putting other elements into another crystal's structure, and relaxing or resizing it with learned potentials"}, "values": {"mean_charges_e": null}, "ground_state": {"method": "r²SCAN", "program": "our DFT code", "energy_above_hull_meV_per_atom": 17, "magnetic_order": "antiferromagnetic"}, "notes_on_the_results": {"notes": ["A run for this analysis departs from the ground state's: a moment differs by 0.29 μB. So one of the two isn't converged, or they are in different states. For that reason its figures, which follow, don't count as the crystal's values.", "Bader charges, in e, as each element's mean: Ba +0.28, Sr +0.14 and Ni −2.74.", "The density has maxima away from the nuclei, whose 0.04 electrons per formula unit belong to no atom.", "Where an element's atoms differ, their charges by site are: Sr1 −0.55 and Sr2 +0.37.", "The atoms' regions have mean volumes, in Å³, of: Ba 58.2, Sr 55.8 and Ni 60.9."]}, "run_times": {"this_property": ["Our DFT code, r²SCAN single point with Bader charges, 2 runs (30 atoms, 81 k-points, spin-polarised): 8.7 to 8.9 min each on 16 vCPUs (AMD EPYC)."]}}